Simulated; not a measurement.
{"formula": "LaFeGeN", "space_group": "P4/nmm", "property": "magnetic ground state among collinear orders", "method": {"name": "r²SCAN", "program": "dft", "known_error": "On metals of V to Ni other than oxides and halides in our tests, it told rightly whether a magnet has a net moment or is an antiferromagnet in 82 of 96, made strong magnets' net moments 14% too large on average, and gave moments to 13 of 22 that have no magnetic order. Its competing phases and elements may have used one too. Put on one zero, their energies agreed within 0.13 meV per atom in nine of ten, but about one magnetic run in fifty ended in another state."}, "notes": ["The moments are spins alone, and a site's is that within a sphere whose radius is about 0.4 of its atom's shortest bond.", "The polarisation is averaged over about 0.1 eV.", "Moments that are too large can reverse the polarisation's sign, as they do in iron.", "In our tests r²SCAN made most magnetic metals' net moments too large, a few by over half. A weak moment can be several times too large, and even a large one may not be real."], "caution": "Some of these results are doubtful; see the notes after them.", "structure": {"origin_choice": 2, "cell": {"a": 3.823, "c": 8.977}, "sites": [["La", "2c", 0.25, 0.25, 0.3504], ["Fe", "2a", 0.75, 0.25, 0], ["Ge", "2c", 0.25, 0.25, 0.8365], ["N", "2c", 0.25, 0.25, 0.6223]], "relaxed_in": "r²SCAN", "starting_structure": "a guess, made by putting other elements into another crystal's structure, and relaxing or resizing it with learned potentials"}, "values": {"magnetic_order": "ferromagnetic", "kind_of_order_is_decided_in_this_method": true, "net_moment_μB_per_formula_unit": 2.21, "magnetisation_T": 0.39, "site_moments_μB": {"Fe": 2.5, "Ge": -0.04, "N": -0.03}, "spin_polarisation_at_fermi_level_percent": 15, "list_of_orders": [{"order": "parallel spins", "energy_meV_per_magnetic_atom": 0}, {"order": "spins opposed in none of the Fe–Fe pairs at 2.70 Å and all at 8.98 Å", "energy_meV_per_magnetic_atom": 5.3}, {"order": "spins opposed in 1/4 of the Fe–Fe pairs at 2.70 Å and none at 8.98 Å", "energy_meV_per_magnetic_atom": 86}, {"order": "spins opposed in 1/4 of the Fe–Fe pairs at 2.70 Å and all at 8.98 Å", "energy_meV_per_magnetic_atom": 87}, {"order": "spins opposed in all of the Fe–Fe pairs at 2.70 Å and all at 8.98 Å", "energy_meV_per_magnetic_atom": 200}]}, "ground_state": {"method": "r²SCAN", "program": "dft", "energy_above_hull_meV_per_atom": 0}, "notes_on_the_results": {"notes": ["By their coarse meshes of k-points, the list's energies can be several meV off.", "This is the lowest state found from 12 collinear starts. The list's distances and energies, per Fe, are from rougher runs with fewer k-points, on the structure relaxed from parallel spins. With the two compared states relaxed and with the full k-points, the best other state lies 5.8 meV per Fe higher. The list leaves out further states, from +99 up."]}}